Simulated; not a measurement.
{"material": "I4/mmm Ba₃In₂O₆(001) on Fm-3m NdN(100)", "family": "junctions of semiconductors and insulators", "design": {"substrate": "NdN", "film": "Ba3In2O6", "fit": 1}, "method": "One abrupt interface between two stoichiometric slabs in vacuum, at 0 K, with the film strained to the substrate. Indices are on the axes of each space group's standard setting. Each crystal was relaxed beforehand in r²SCAN+rVV10 in VASP. The learned potential PET-MAD ranked its faces and endings, and with D3 chose the arrangement, and but for magnetic metals and some other magnets set the film's thinning and inner displacements and each slab's far face, which DFT holds as they are. r²SCAN+rVV10 in our DFT code (PAW, 480 eV, dipole correction) relaxed up to 6 Å on each side of the interface, and the same atoms of each slab alone, for up to three pairs of endings. The values are those of the pair with the highest work of separation less the cost of its two cuts, which is the potential's less what the bare slabs gain in DFT. Band edges are those of the unstrained bulk crystals in HSE06, plus any spin–orbit shift from r²SCAN in VASP, lined up by the atoms' potentials in each slab's middle, and followed to the interface along any field there.", "check_against_measurements": {"summary": "The valence offsets were compared with published measurements on 103 pairs, whatever face was measured, and the conduction offsets on 40, many of them derived from measured gaps. They were 0.91 and 0.93 eV off (root mean square). Half of the valence offsets were within 0.38 eV, but 19 missed by over 1 eV, and the worst by 3.9 eV. Sorted afterwards, those with a face that is said to be made neutral by a partly filled plane, or with a warning of a field, did no better than predicting no change, and those with a gap of over 6 eV were about 1.2 eV off. The work and the dipole are unchecked. About a fifth of the library was added after this comparison: most of its magnets, ordered alloys and semimetals, every crystal of over 24 atoms, and those with Pr, Nd or a noble gas.", "properties": {"valence offset": {"bar": "missed, with a mean error in a change of 0.92 eV, against a bar of 0.35 and 1.76 for predicting no change", "least_change_taken_as_resolved": "0.95 eV"}, "conduction offset": {"bar": "missed, with a mean error in a change of 0.70 eV, against a bar of 0.35 and 1.42 for predicting no change", "least_change_taken_as_resolved": "0.95 eV"}}}, "known_limit": "Our DFT code often warns that a k-mesh, which is shifted off Γ, lacks the crystal's symmetry. For 107 bulk crystals with that warning, the HSE06 gaps were within 0.1 eV of VASP's. Its effect on the slabs is untested.", "warnings": ["The 4f electrons of Nd are held in the core, as for a trivalent atom, by pslibrary's PAW files with an added f projector that was set by agreement with VASP.", "In real NdN, 4f levels can lie inside this gap, which may then be narrower, and neither code has them.", "Nothing tests how far the two crystals would react in time, or whether this interface could be grown. Other faces, endings or oxygen contents can give very different values."], "caution": "Some of these results are doubtful; see the notes after them.", "substrate": {"formula": "NdN", "space_group": "Fm-3m", "lattice_lengths_A": [5.144, 5.144, 5.144], "face": "(100)", "cells_in_the_ending": 1, "outer_planes_before_relaxing": "NdN, NdN at 2.6 Å", "on_the_relaxed_bare_face": "each element's outermost atom lies at a depth of 0.0 Å for Nd and 0.1 Å for N", "hse06_gap_eV": 0.5, "r2scan_rvv10_gap_without_spin_orbit_coupling_eV": 0.09, "spin_orbit_coupling_included": true, "bare_ionisation_energy_eV": 3.58, "bare_electron_affinity_eV": 3.09}, "film": {"formula": "Ba3In2O6", "space_group": "I4/mmm", "lattice_lengths_A": [4.193, 4.193, 21.545], "face": "(001)", "cells_in_the_ending": 1, "outer_planes_before_relaxing": "O, Ba at 0.3 Å, In at 2.1 Å, O₂ at 2.5 Å", "on_the_relaxed_bare_face": "each element's outermost atom lies at a depth of 0.0 Å for O, 0.3 Å for Ba and 2.1 Å for In", "note": "The lattice lengths are the unstrained crystal's, and the bare levels the strained film's.", "hse06_gap_eV": 2.12, "r2scan_rvv10_gap_without_spin_orbit_coupling_eV": 1.33, "spin_orbit_coupling_included": true, "bare_ionisation_energy_eV": 4.75, "bare_electron_affinity_eV": 2.64}, "fit": "4 cells of Ba₃In₂O₆(001) on 5 of NdN(100), with [100] along [01-3], in 66.2 Å² and 222 atoms; the film is strained by −3.0% and −3.0% in the plane and +2.5% along its normal", "values": {"valence_offset_eV": -1.92, "conduction_offset_eV": -0.3, "work_of_separation_J_per_m2": 0.63, "shortest_distance_across_A": 2.73, "interface_dipole_eV": -0.75, "alignment": "staggered (type II), with the lower conduction edge in Ba₃In₂O₆ and the higher valence edge in NdN"}, "standard_errors": {"valence_offset_eV": 0.2, "conduction_offset_eV": 0.2, "interface_dipole_eV": 0.2}, "definitions": {"valence_offset_eV": "The film's valence edge less the substrate's.", "conduction_offset_eV": "The film's conduction edge less the substrate's.", "work_of_separation_J_per_m2": "The energy to part the interface into two relaxed slabs, with the film still strained.", "shortest_distance_across_A": "The shortest distance between an atom of the substrate and one of the film.", "interface_dipole_eV": "How far joining raises the film's levels against the substrate's, from where a common vacuum level puts them.", "standard_errors": "Rough allowances for tied endings, a field in a slab, charge in r²SCAN's bands or a semimetal's gap on the k-mesh. They aren't statistical, and leave out the method's own error."}, "search": ["the learned potential PET-MAD, with D3's dispersion, relaxed 32 placings, and has a work of separation of 0.81 J/m² for this one", "NdN ends, before relaxing and in one cell of its face, in NdN, NdN at 2.6 Å", "Ba₃In₂O₆ ends, before relaxing and in one cell of its face, in O, Ba at 0.3 Å, In at 2.1 Å, O₂ at 2.5 Å", "the potential has no spin, and was given La in place of Nd"], "other_endings": [], "bonding": "shortest distance across 2.73 Å (O–Nd, the film's atom first); contacts within 1.17 times their covalent radii and 0.7 Å of both atoms' shortest: O–Nd 6.0 per nm² at 2.73–2.84 Å, Ba–N 1.5 per nm² at 2.84 Å, Ba–Nd 1.5 per nm² at 3.37 Å", "structure": {"cell_A": [[3.638, 7.275, 0.0], [-7.275, 3.638, 0.0], [0.0, 0.0, 69.12]], "symbols": "Nd N Nd N Nd N Nd N Nd N Nd N Nd N Nd N Nd N Nd N Nd N Nd N Nd N Nd N Nd N Nd N Nd N Nd N Nd N Nd N Nd N Nd N Nd N Nd N Nd N Nd N Nd N Nd N Nd N Nd N Nd N Nd N Nd N Nd N Nd N Nd N Nd N Nd N Nd N Nd N Nd N Nd N Nd N Nd N Nd N O Ba In O O Ba O O In Ba O O Ba In O O Ba O O In Ba O O Ba In O O Ba O O In Ba O O Ba In O O Ba O O In Ba O O Ba In O O Ba O O In Ba O O Ba In O O Ba O O In Ba O O Ba In O O Ba O O In Ba O O Ba In O O Ba O O In Ba O O Ba In O O Ba O O In Ba O O Ba In O O Ba O O In Ba O O Ba In O O Ba O O In Ba O O Ba In O O Ba O O In Ba O", "substrate_atoms": 90, "positions_from_the_learned_potential_A": [[-3.64, 3.64, 7.4], [-1.82, 5.45, 7.52], [-1.82, 5.46, 10.0], [-3.64, 3.64, 9.9], [-3.64, 3.64, 12.66], [-1.82, 5.46, 12.66], [-1.82, 5.46, 15.23], [-3.64, 3.64, 15.23], [-3.64, 3.64, 17.8], [-1.82, 5.46, 17.8], [-1.82, 5.46, 20.38], [-3.64, 3.64, 20.38], [-3.64, 3.64, 22.95], [-1.82, 5.46, 22.95], [-1.76, 5.42, 25.6], [-3.59, 3.66, 25.61], [-3.53, 3.78, 28.34], [-1.76, 5.54, 28.05], [-3.64, 7.28, 7.4], [-1.82, 9.09, 7.52], [-1.82, 9.09, 10.0], [-3.64, 7.28, 9.9], [-3.64, 7.28, 12.66], [-1.82, 9.09, 12.66], [-1.82, 9.09, 15.23], [-3.64, 7.28, 15.23], [-3.64, 7.28, 17.8], [-1.82, 9.09, 17.8], [-1.82, 9.09, 20.38], [-3.64, 7.28, 20.38], [-3.64, 7.28, 22.95], [-1.82, 9.09, 22.95], [-1.78, 9.15, 25.6], [-3.64, 7.28, 25.57], [-3.63, 7.29, 27.92], [-1.86, 9.2, 28.05], [-7.27, 3.64, 7.4], [-5.46, 5.45, 7.52], [-5.46, 5.46, 10.0], [-0.0, 0.0, 9.9], [0.0, 0.0, 12.66], [-5.46, 5.46, 12.66], [-5.46, 5.46, 15.23], [-7.28, 3.64, 15.23], [-7.28, 3.64, 17.8], [-5.46, 5.46, 17.8], [-5.46, 5.46, 20.38], [0.0, 0.0, 20.38], [-7.28, 3.64, 22.95], [-5.46, 5.46, 22.95], [-5.49, 5.4, 25.59], [3.59, 7.25, 25.64], [3.51, 7.13, 28.32], [-5.35, 5.43, 28.03], [0.0, 3.64, 7.4], [1.82, 5.45, 7.52], [1.82, 5.46, 10.0], [-0.0, 3.64, 9.9], [0.0, 3.64, 12.66], [1.82, 5.46, 12.66], [1.82, 5.46, 15.23], [0.0, 3.64, 15.23], [0.0, 3.64, 17.8], [1.82, 5.46, 17.8], [1.82, 5.46, 20.38], [0.0, 3.64, 20.38], [0.0, 3.64, 22.95], [1.82, 5.46, 22.95], [1.76, 5.49, 25.59], [0.02, 3.59, 25.62], [0.14, 3.51, 28.34], [1.75, 5.38, 28.03], [0.0, 7.28, 7.4], [-1.82, 1.81, 7.52], [-1.82, 1.82, 10.0], [-0.0, 7.28, 9.9], [0.0, 7.28, 12.66], [-1.82, 1.82, 12.66], [-1.82, 1.82, 15.23], [0.0, 7.28, 15.23], [0.0, 7.28, 17.8], [-1.82, 1.82, 17.8], [-1.82, 1.82, 20.38], [0.0, 7.28, 20.38], [0.0, 7.28, 22.95], [-1.82, 1.82, 22.95], [-1.82, 1.82, 25.67], [-0.02, 7.32, 25.61], [-0.14, 7.38, 28.35], [-1.82, 1.81, 28.21], [-0.96, 8.11, 61.72], [-3.69, 7.2, 61.42], [-0.96, 8.11, 59.64], [-1.87, 6.29, 59.19], [-2.79, 9.01, 59.2], [-3.7, 7.2, 57.35], [-1.88, 6.29, 55.51], [-2.78, 9.01, 55.51], [-0.97, 8.1, 55.07], [-3.69, 7.2, 53.29], [-0.97, 8.1, 52.96], [-3.7, 7.19, 50.7], [-0.97, 8.11, 50.37], [-1.88, 1.74, 48.59], [-2.78, 9.01, 48.15], [-1.87, 6.29, 48.15], [-0.97, 8.1, 46.31], [-2.79, 9.01, 44.47], [-1.88, 6.29, 44.47], [-3.69, 7.19, 44.03], [-0.97, 8.11, 42.25], [-1.88, 1.74, 41.92], [-0.97, 8.1, 39.66], [-3.7, 7.2, 39.33], [-0.97, 8.1, 37.55], [-1.88, 6.29, 37.11], [-2.78, 9.01, 37.11], [-3.69, 7.2, 35.31], [-1.91, 6.28, 33.29], [-2.77, 8.98, 33.27], [-0.91, 8.08, 32.99], [-1.86, 1.76, 31.24], [-0.73, 7.95, 30.88], [-2.78, 4.47, 61.72], [-5.51, 3.56, 61.42], [-2.78, 4.47, 59.64], [-3.69, 2.65, 59.19], [-4.6, 5.38, 59.2], [-5.52, 3.56, 57.35], [-3.69, 2.65, 55.51], [-4.6, 5.38, 55.51], [-2.79, 4.47, 55.07], [-5.51, 3.56, 53.29], [-2.79, 4.47, 52.96], [-5.51, 3.56, 50.7], [-2.79, 4.47, 50.37], [-0.06, 5.38, 48.59], [-4.6, 5.38, 48.15], [-3.69, 2.65, 48.15], [-2.79, 4.47, 46.31], [-4.6, 5.38, 44.47], [-3.69, 2.65, 44.47], [-5.51, 3.56, 44.03], [-2.79, 4.47, 42.25], [-0.06, 5.37, 41.92], [-2.79, 4.47, 39.66], [-5.51, 3.56, 39.33], [-2.78, 4.47, 37.55], [-3.69, 2.65, 37.11], [-4.6, 5.38, 37.11], [-5.51, 3.56, 35.33], [-3.73, 2.64, 33.49], [-4.61, 5.41, 33.27], [-2.8, 4.42, 32.99], [-0.07, 5.39, 31.38], [-2.95, 4.27, 30.88], [2.67, 6.29, 61.72], [-0.05, 5.38, 61.42], [2.67, 6.29, 59.64], [1.76, 4.47, 59.19], [0.85, 7.2, 59.2], [-0.06, 5.38, 57.35], [1.76, 4.47, 55.51], [0.85, 7.2, 55.51], [2.67, 6.29, 55.07], [-0.06, 5.38, 53.29], [2.67, 6.28, 52.96], [-0.06, 5.38, 50.7], [2.67, 6.29, 50.37], [-5.51, 3.56, 48.59], [0.85, 7.2, 48.15], [1.76, 4.47, 48.15], [2.67, 6.29, 46.31], [0.85, 7.2, 44.47], [1.76, 4.47, 44.47], [-0.06, 5.38, 44.03], [2.67, 6.29, 42.25], [-5.51, 3.56, 41.92], [2.67, 6.29, 39.66], [-0.06, 5.38, 39.33], [2.67, 6.29, 37.55], [1.76, 4.47, 37.11], [0.85, 7.2, 37.11], [-0.05, 5.38, 35.34], [1.81, 4.48, 33.27], [0.87, 7.15, 33.49], [2.7, 6.34, 32.97], [-5.49, 3.52, 31.37], [2.86, 6.54, 30.87], [0.85, 2.65, 61.72], [-1.87, 1.74, 61.42], [0.85, 2.65, 59.64], [-0.05, 0.83, 59.19], [-0.97, 3.56, 59.2], [-1.88, 1.74, 57.35], [-0.06, 0.83, 55.51], [-0.97, 3.56, 55.51], [0.85, 2.65, 55.07], [-1.88, 1.74, 53.29], [0.85, 2.65, 52.96], [-1.88, 1.74, 50.7], [0.85, 2.65, 50.37], [-3.69, 7.2, 48.59], [-0.97, 3.56, 48.15], [-0.06, 0.83, 48.15], [0.85, 2.65, 46.31], [-0.97, 3.56, 44.47], [-0.06, 0.83, 44.47], [-1.88, 1.74, 44.03], [0.85, 2.65, 42.25], [-3.69, 7.19, 41.92], [0.85, 2.65, 39.66], [-1.88, 1.74, 39.33], [0.85, 2.65, 37.55], [-0.06, 0.83, 37.11], [-0.97, 3.56, 37.11], [-1.87, 1.74, 35.33], [-0.01, 0.85, 33.49], [-0.97, 3.6, 33.48], [0.81, 2.67, 32.97], [-3.71, 7.17, 31.37], [0.64, 2.86, 30.86]], "relaxed_positions_A": [[-3.64, 3.64, 7.4], [-1.82, 5.45, 7.52], [-1.82, 5.46, 10.0], [-3.64, 3.64, 9.9], [-3.64, 3.64, 12.66], [-1.82, 5.46, 12.66], [-1.82, 5.46, 15.23], [-3.64, 3.64, 15.23], [-3.64, 3.64, 17.8], [-1.82, 5.46, 17.8], [-1.82, 5.46, 20.38], [-3.64, 3.64, 20.38], [-3.64, 3.64, 22.95], [-1.82, 5.46, 22.95], [-1.78, 5.43, 25.52], [-3.6, 3.65, 25.56], [-3.54, 3.77, 28.13], [-1.78, 5.53, 27.96], [-3.64, 7.28, 7.4], [-1.82, 9.09, 7.52], [-1.82, 9.09, 10.0], [-3.64, 7.28, 9.9], [-3.64, 7.28, 12.66], [-1.82, 9.09, 12.66], [-1.82, 9.09, 15.23], [-3.64, 7.28, 15.23], [-3.64, 7.28, 17.8], [-1.82, 9.09, 17.8], [-1.82, 9.09, 20.38], [-3.64, 7.28, 20.38], [-3.64, 7.28, 22.95], [-1.82, 9.09, 22.95], [-1.79, 9.14, 25.52], [-3.64, 7.28, 25.52], [-3.64, 7.28, 27.83], [-1.89, 9.15, 27.95], [-7.27, 3.64, 7.4], [-5.46, 5.45, 7.52], [-5.46, 5.46, 10.0], [-0.0, 0.0, 9.9], [0.0, 0.0, 12.66], [-5.46, 5.46, 12.66], [-5.46, 5.46, 15.23], [-7.28, 3.64, 15.23], [-7.28, 3.64, 17.8], [-5.46, 5.46, 17.8], [-5.46, 5.46, 20.38], [0.0, 0.0, 20.38], [-7.28, 3.64, 22.95], [-5.46, 5.46, 22.95], [-5.48, 5.41, 25.52], [3.6, 7.26, 25.58], [3.54, 7.15, 28.09], [-5.36, 5.44, 27.94], [0.0, 3.64, 7.4], [1.82, 5.45, 7.52], [1.82, 5.46, 10.0], [-0.0, 3.64, 9.9], [0.0, 3.64, 12.66], [1.82, 5.46, 12.66], [1.82, 5.46, 15.23], [0.0, 3.64, 15.23], [0.0, 3.64, 17.8], [1.82, 5.46, 17.8], [1.82, 5.46, 20.38], [0.0, 3.64, 20.38], [0.0, 3.64, 22.95], [1.82, 5.46, 22.95], [1.77, 5.48, 25.52], [0.01, 3.6, 25.57], [0.13, 3.53, 28.11], [1.78, 5.37, 27.94], [0.0, 7.28, 7.4], [-1.82, 1.81, 7.52], [-1.82, 1.82, 10.0], [-0.0, 7.28, 9.9], [0.0, 7.28, 12.66], [-1.82, 1.82, 12.66], [-1.82, 1.82, 15.23], [0.0, 7.28, 15.23], [0.0, 7.28, 17.8], [-1.82, 1.82, 17.8], [-1.82, 1.82, 20.38], [0.0, 7.28, 20.38], [0.0, 7.28, 22.95], [-1.82, 1.82, 22.95], [-1.82, 1.82, 25.58], [-0.01, 7.31, 25.57], [-0.13, 7.37, 28.11], [-1.82, 1.81, 28.11], [-0.96, 8.11, 61.59], [-3.69, 7.2, 61.3], [-0.96, 8.11, 59.52], [-1.87, 6.29, 59.07], [-2.78, 9.02, 59.07], [-3.7, 7.2, 57.23], [-1.88, 6.29, 55.39], [-2.78, 9.01, 55.38], [-0.97, 8.11, 54.94], [-3.69, 7.2, 53.17], [-0.97, 8.1, 52.84], [-3.69, 7.2, 50.57], [-0.97, 8.11, 50.24], [-1.87, 1.74, 48.47], [-2.78, 9.02, 48.03], [-1.87, 6.29, 48.03], [-0.97, 8.11, 46.19], [-2.78, 9.01, 44.35], [-1.87, 6.29, 44.35], [-3.69, 7.2, 43.91], [-0.97, 8.11, 42.13], [-1.88, 1.74, 41.8], [-0.97, 8.11, 39.53], [-3.69, 7.2, 39.21], [-0.97, 8.11, 37.43], [-1.87, 6.29, 36.99], [-2.78, 9.02, 36.99], [-3.69, 7.2, 35.11], [-1.91, 6.28, 33.17], [-2.77, 8.98, 33.19], [-0.9, 8.09, 32.85], [-1.85, 1.75, 30.95], [-0.72, 7.97, 30.77], [-2.78, 4.47, 61.59], [-5.51, 3.56, 61.3], [-2.78, 4.47, 59.52], [-3.69, 2.65, 59.07], [-4.6, 5.38, 59.07], [-5.51, 3.56, 57.23], [-3.69, 2.65, 55.39], [-4.6, 5.38, 55.38], [-2.78, 4.47, 54.94], [-5.51, 3.56, 53.17], [-2.78, 4.47, 52.84], [-5.51, 3.56, 50.57], [-2.78, 4.47, 50.24], [-0.06, 5.38, 48.47], [-4.6, 5.38, 48.03], [-3.69, 2.65, 48.03], [-2.79, 4.47, 46.19], [-4.6, 5.38, 44.35], [-3.69, 2.65, 44.35], [-5.51, 3.56, 43.91], [-2.78, 4.47, 42.13], [-0.06, 5.38, 41.8], [-2.79, 4.47, 39.53], [-5.51, 3.56, 39.21], [-2.78, 4.47, 37.43], [-3.69, 2.65, 36.99], [-4.6, 5.38, 36.99], [-5.51, 3.56, 35.16], [-3.74, 2.64, 33.42], [-4.61, 5.42, 33.19], [-2.8, 4.4, 32.84], [-0.07, 5.4, 31.13], [-2.95, 4.26, 30.75], [2.67, 6.29, 61.59], [-0.05, 5.38, 61.3], [2.67, 6.29, 59.52], [1.76, 4.47, 59.07], [0.85, 7.2, 59.07], [-0.06, 5.38, 57.23], [1.76, 4.47, 55.39], [0.85, 7.2, 55.38], [2.67, 6.29, 54.94], [-0.06, 5.38, 53.17], [2.67, 6.28, 52.84], [-0.06, 5.38, 50.57], [2.67, 6.29, 50.24], [-5.51, 3.56, 48.47], [0.85, 7.2, 48.03], [1.76, 4.47, 48.03], [2.67, 6.29, 46.19], [0.85, 7.2, 44.35], [1.76, 4.47, 44.35], [-0.06, 5.38, 43.91], [2.67, 6.29, 42.13], [-5.51, 3.56, 41.8], [2.67, 6.29, 39.53], [-0.06, 5.38, 39.21], [2.67, 6.29, 37.43], [1.76, 4.47, 36.99], [0.85, 7.2, 36.99], [-0.06, 5.37, 35.16], [1.8, 4.48, 33.2], [0.86, 7.15, 33.43], [2.69, 6.35, 32.85], [-5.5, 3.5, 31.13], [2.85, 6.53, 30.77], [0.85, 2.66, 61.59], [-1.87, 1.74, 61.3], [0.85, 2.65, 59.52], [-0.05, 0.83, 59.07], [-0.97, 3.56, 59.07], [-1.88, 1.74, 57.23], [-0.06, 0.83, 55.39], [-0.97, 3.56, 55.38], [0.85, 2.65, 54.94], [-1.88, 1.74, 53.17], [0.85, 2.65, 52.84], [-1.88, 1.74, 50.57], [0.85, 2.65, 50.24], [-3.69, 7.2, 48.47], [-0.96, 3.56, 48.03], [-0.06, 0.83, 48.03], [0.85, 2.65, 46.19], [-0.97, 3.56, 44.35], [-0.06, 0.83, 44.35], [-1.88, 1.74, 43.91], [0.85, 2.65, 42.13], [-3.69, 7.19, 41.8], [0.85, 2.65, 39.53], [-1.88, 1.74, 39.21], [0.85, 2.65, 37.43], [-0.06, 0.83, 36.99], [-0.96, 3.56, 36.99], [-1.87, 1.74, 35.17], [-0.01, 0.84, 33.43], [-0.98, 3.6, 33.41], [0.79, 2.67, 32.84], [-3.72, 7.18, 31.19], [0.65, 2.86, 30.76]], "largest_force_eV_per_A": 0.06}, "notes_on_the_results": {"warnings": ["The slab of NdN carries a field, by which its levels are put 0.13 eV higher at the interface than in its middle. The values are less sure for that.", "In the slab of Ba₃In₂O₆, the elements' potentials have shifted from the bulk's by amounts that differ by 0.26 eV, and their mean places its edges.", "In r²SCAN's narrower gaps the two crystals' bands overlap, so charge that passes between them may make the offsets too small."]}, "run_times": ["structure search with the learned potential PET-MAD and D3 (222 atoms): 337 s on 16 vCPUs (AMD EPYC).", "r²SCAN+rVV10 potentials and edges of a bulk crystal in our DFT code, 2 runs (2 to 11 atoms): 6 to 12 s each on 16 vCPUs (AMD EPYC, Intel Xeon).", "HSE06 band edges of a bulk crystal in our DFT code (2 atoms): 11 s on 16 vCPUs (Intel Xeon).", "HSE06 band edges of a bulk crystal in our DFT code (11 atoms): 8 s on 16 vCPUs (AMD EPYC).", "r²SCAN+rVV10 relaxation of a slab in our DFT code, 3 runs (90 to 222 atoms): 38 to 1,516 s each on 16 vCPUs (Intel Xeon).", "r²SCAN+rVV10 single point of a slab in our DFT code (222 atoms): 336 s on 60 vCPUs (Intel Xeon).", "r²SCAN+rVV10 single point of a slab in our DFT code, 2 runs (90 to 132 atoms): 100 to 128 s each on 16 vCPUs (AMD EPYC, Intel Xeon)."]}